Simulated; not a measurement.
{"film": "amorphous InGaZnO₄ of low density (5.24 g/cm³)", "defect": "one added O", "series": "Added O atoms in amorphous InGaZnO₄ of low density (5.24 g/cm³), from site to site", "method": "Plane-wave PAW DFT in our DFT code, at the one k-point (¼, ¼, ¼) and at the film's own fixed lattice. r²SCAN found the structures, with the middle of a smooth cutoff at 330 eV in the searches and then at 540 eV. HSE06, DD-PBE0 and HISS are single points at those structures, at 510 eV. DD-PBE0 has 1/ε∞ = 0.307 of exact exchange, by the film's calculated ε∞, and HISS is a double range-separated hybrid. An even number of electrons was relaxed without spin, and then tested for a lower magnetic state in r²SCAN, but in the hybrids only at a peroxide's saddles with a narrow gap. \"HSE06, relaxed\" is no single point, but has each structure converged again in HSE06. At each charge DFT relaxed starting structures about the site. Where a first round of those gave a form of the wanted sort, with an even number of electrons, a learned potential proposed more. The lowest form of that sort was taken, which needn't be the lowest in the cell. Where hops were searched, it then settled, step by step, into any lower minimum that it reaches with its charge kept, either over less than 0.2 eV or, if that minimum is no hop away, by a way no higher than its lowest hop. The film wasn't annealed about it. At −2 the added O is an oxide ion like the rest, and is taken to be the one that is left over when all O are matched to the perfect film's sites by the least movement. At 0 two O are bonded, as a peroxide. The first starts lay within about 3.5 Å of the chosen O, and were followed wherever they relaxed to. The charge −1, which has one hole within 4.2 Å of the added O, was searched from their forms. A single hole counts as trapped if two atoms have at least 0.45 of its spin in r²SCAN, by Hirshfeld's moments. r²SCAN tends to spread a hole, and to distort the film too little about it. It may find none where a hybrid would, and the hybrids' single points may bind one too weakly. That, or a missed form, would make the correlation energy U too low. So a hole was also relaxed in HSE06 directly, with the metals pushed back from one O near the defect, and the spin set there. It began from r²SCAN's lowest minimum, or from the form with no hole, and r²SCAN's starts may include its result. In \"HSE06, relaxed\", levels and comparisons between sites take the lower of the two forms, unless that hole went over 4.2 Å away. Where it's over 0.1 eV the lower, those comparisons leave out the other methods' values that involve this charge, as a film's means always do. They leave out those values in every method where HSE06's hole didn't stay at the defect, and r²SCAN's lies over 0.2 eV above one that spread or went elsewhere. A hop moves the defect by over 1.5 Å, or changes which anions are bonded to each other. It keeps its charge all the way, and in r²SCAN has a barrier back of at least 0.15 eV. Ways on which the charge leaves for a band weren't aimed at, and don't count. An oxide ion often moves by pushing on the next, so any O within 3 Å of it may make that move. But where the spare's own place moves no more than 1.5 Å, it's called a rearrangement, and isn't ranked among the ion's hops. A peroxide's paths were searched without spin, so a lower one on which its two holes part would be missed. A hop's barrier is r²SCAN's highest saddle over the start, with no zero-point energy or correction for images. Where it has several, those within 0.1 eV of that one were tested too, and some lower ones, as where its prefactor is large. So was every saddle at which a peroxide's bond is over 1.6 Å long, or shared with a third O, as the hybrids raise those. Its rate adds the waiting time over any of them that lengthens the wait by a quarter or more in some method. An untested one may still be the slowest. A rate is along that one way, and counts no time in any minimum but the start. A hop's end may fall further. A single hop may be undone, so these aren't the activation energies of diffusion. Climbing-image nudged elastic bands (NEBs) ran towards the likeliest neighbouring minima. A saddle was sought at each hump, and any that converged was relaxed down both sides, until saddles, or NEBs with no hump, joined the two ends, or a few rounds had run. The lowest hops found are given, with each sort of end in turn. Rates are from harmonic transition-state theory with quantum modes and no thermal expansion, times Skodje and Truhlar's tunnelling factor for a parabolic barrier. A prefactor is one saddle's rate divided by exp(−barrier/kT), so it includes the zero-point energy, which the barrier leaves out. Every method's rate has r²SCAN's prefactor, in which any other mode within 15 cm⁻¹ of zero counts as 15. The modes are the whole cell's, at the lower cutoff. Structures and charges are r²SCAN's. A way that was still unjoined after a few rounds of NEBs was dropped, unless those put it under every joined hop, in which case more were run. In, Ga and Zn count as bonded to O, F or N within 2.65, 2.35 and 2.5 Å, and to Cl within 0.35 more. Two anions are bonded within 2.1 Å, or 2.3 with Cl. A metal's count of O leaves out an added O₂. Its bond to O is broken or made if it passes that length by 0.15 Å on both sides.", "film's_making": "The film is modelled by 8 cubic, periodic and stoichiometric cells of 168 atoms, with no surface and no hydrogen of their own. A learned potential cooled each from a melt, at 10 K/ps from 1,900 to 700 K, in a swollen box that it then released, which left it less dense, with wider voids. r²SCAN relaxed the cells to zero pressure, though a cube keeps a shear stress of about 1 GPa, and aged them: it put a vacancy (neutral, and +2) or a proton at each O, or a hydride beside each metal atom, relaxed, undid that and relaxed again, and kept any form that was over 0.04 eV lower with no O–O or metal–metal bond. A wider search can still find lower ones. A sputtered or ALD film isn't made so, and its structure may differ.", "known_errors": "At 14 sites of seven such defects in two compositions, r²SCAN's search was repeated with about twice the starts and paths. Two, of F and Cl in an O's place, found lower starts and hadn't ended. Of the others' 14 lowest barriers, eight stayed within 0.05 eV, and six fell, by 3 to 23%, so a lower hop is often missed. Converged again in cells four times as large, in r²SCAN at the lower cutoff, 13 barriers moved by 0.06 eV (root mean square; 4% of their mean), and one of them by about 20%. Another, which moves 26 atoms, didn't converge there. At the same structures, 94 r²SCAN barriers, none of them O₂'s, differed in VASP by 0.05 eV (root mean square; 4% of their mean), and the oxide ion's by 9%. Against the RPA at the same structures, 131 barriers of F, Cl, N₂ and the oxide ion differed by 8% in r²SCAN, 4% in HSE06, 5% in DD-PBE0 and 14% in HISS (root mean squares, over their mean of 1.3 eV). But 31 of a peroxide were on average 5% under the RPA's in r²SCAN, and 28% over it in HSE06, 33% in DD-PBE0 and 55% in HISS. These defects' prefactors weren't tested, and nor was the harmonic approximation.", "lab_check": "We know of no measured barrier or rate that is surely this defect's, so these values are unchecked.", "cell": {"atoms": "In24 Ga24 Zn24 O96", "side_Å": 13.47, "film's_density_g/cm³": 5.24}, "site": "cell 3, site 156, an O that was chosen at random, apart from its cell's others", "charges": [{"charge": "−2", "start": {"it_is": "an oxide ion", "its_anions": [{"atom": "O", "its_metals_(and_how_many_O_each_has)": "Ga at 1.89 Å (4 O), Ga at 1.98 Å (5 O), In at 2.14 Å (5 O)", "Bader_charge_e": -1.31}]}, "other_charges'_lowest_forms,_with_electrons_at_the_conduction_edge": {"0": {"away_Å": 4.0, "over_this_start,_with_that_move_but_no_barrier_eV": {"r²SCAN": 1.71, "HSE06": 2.01, "DD-PBE0": 3.02, "HISS": 2.74, "HSE06, relaxed": 2.11}}, "−1": {"away_Å": 4.4, "over_this_start,_with_that_move_but_no_barrier_eV": {"r²SCAN": 0.93, "HSE06": 1.24, "DD-PBE0": 1.74, "HISS": 1.67, "HSE06, relaxed": 1.29}}}, "search": "22 relaxations at neighbouring places, 31 NEBs and 30 saddles, some of which may be the same", "hops": [{"hop": "the spare oxide ion moves on", "the_spare's_place_moves,_whichever_O_takes_it,_by_Å": 2.14, "saddles_on_the_way": 3, "film's_change": {"furthest_move": "O by 2.14 Å", "move_over_0.5_Å": "6 O, 1 In, 2 Ga and 2 Zn", "bonds_broken": "3 In–O, 3 Ga–O and 5 Zn–O", "bonds_made": "1 In–O, 2 Ga–O and 2 Zn–O"}, "saddle": {"its_unstable_mode_moves_most": "Ga", "moving_O's_metals": "Ga at 1.91 Å (5 O), In at 2.07 Å (5 O)", "atoms_within_3.5_Å_of_the_moving_O_xyz": "O 0.00 0.00 0.00; Ga 0.39 0.71 -1.73; In 0.01 1.70 1.17; O 1.29 2.24 -0.43; Ga 0.77 -2.40 0.75; O -0.48 -0.74 -2.61; Zn 2.82 1.05 -0.46; O 2.19 0.23 -2.12; O 0.03 -2.07 2.31; O -0.13 -3.09 -0.61; Ga -1.07 -2.32 -1.94; O 2.50 -2.32 0.12; O -0.12 0.85 3.30", "imaginary_wavenumber_cm⁻¹": 138}, "end": {"it_is": "an oxide ion", "its_anions": [{"atom": "O", "its_metals_(and_how_many_O_each_has)": "Ga at 1.86 Å (4 O), Zn at 1.99 Å (4 O), In at 2.06 Å (5 O)", "Bader_charge_e": -1.3}]}, "end_over_the_start_eV": {"r²SCAN": -0.43, "HSE06": -0.61, "DD-PBE0": -0.65, "HISS": -0.78}, "barrier_eV": {"r²SCAN": 0.75, "HSE06": 0.8, "DD-PBE0": 0.81, "HISS": 0.84, "HSE06, relaxed": 0.8}, "barrier's_range_across_methods": {"eV": 0.09, "percent_of_their_mean": 11}, "zero-point_change_eV": -0.01, "rates": {"100 °C": {"prefactor_THz": 11.0, "log10_of_the_rate_per_second": {"r²SCAN": 2.9, "HSE06": 2.2, "DD-PBE0": 2.1, "HISS": 1.8, "HSE06, relaxed": 2.2}, "range_in_decades": 1.2}, "250 °C": {"prefactor_THz": 12.0, "log10_of_the_rate_per_second": {"r²SCAN": 5.9, "HSE06": 5.3, "DD-PBE0": 5.2, "HISS": 5.0, "HSE06, relaxed": 5.4}, "range_in_decades": 0.8}, "400 °C": {"prefactor_THz": 12.0, "log10_of_the_rate_per_second": {"r²SCAN": 7.5, "HSE06": 7.1, "DD-PBE0": 7.0, "HISS": 6.8, "HSE06, relaxed": 7.1}, "range_in_decades": 0.6}}, "notes": ["At the end, relaxing in HSE06 led to another structure, with a move of 0.7 Å, so that has no value."]}, {"hop": "the spare oxide ion moves on", "the_spare's_place_moves,_whichever_O_takes_it,_by_Å": 3.95, "saddles_on_the_way": 4, "film's_change": {"furthest_move": "O by 2.51 Å", "move_over_0.5_Å": "6 O, 1 Ga, 1 Zn and 1 In", "bonds_broken": "1 In–O, 2 Ga–O and 5 Zn–O", "bonds_made": "2 Ga–O and 3 Zn–O"}, "saddle": {"its_unstable_mode_moves_most": "O", "moving_O's_metals": "In at 2.06 Å (5 O), In at 2.09 Å (5 O)", "atoms_within_3.5_Å_of_the_moving_O_xyz": "O 0.00 0.00 0.00; In 1.46 1.43 0.29; In 0.31 -1.21 1.67; O 1.01 0.63 2.46; Ga 0.81 -2.25 -1.40; O 1.22 -2.52 0.40; O -1.55 -0.49 2.37; O 0.44 -1.00 -2.69; O 0.93 2.36 -1.47; Zn -0.87 1.51 2.45; O 2.89 0.50 -1.13; Zn -2.99 -0.06 1.15; In 1.58 0.79 -2.79; O -2.49 2.04 -1.33", "imaginary_wavenumber_cm⁻¹": 100}, "end": {"it_is": "an oxide ion", "its_anions": [{"atom": "O", "its_metals_(and_how_many_O_each_has)": "Zn at 1.96 Å (5 O), In at 2.03 Å (4 O), In at 2.14 Å (5 O)", "Bader_charge_e": -1.25}]}, "end_over_the_start_eV": {"r²SCAN": 0.5, "HSE06": 0.35, "DD-PBE0": 0.31, "HISS": 0.25, "HSE06, relaxed": 0.36}, "barrier_eV": {"r²SCAN": 1.1, "HSE06": 1.08, "DD-PBE0": 1.1, "HISS": 1.14, "HSE06, relaxed": 1.09}, "barrier's_range_across_methods": {"eV": 0.05, "percent_of_their_mean": 5}, "zero-point_change_eV": -0.01, "rates": {"100 °C": {"prefactor_THz": 2.1, "log10_of_the_rate_per_second": {"r²SCAN": -2.5, "HSE06": -2.3, "DD-PBE0": -2.5, "HISS": -3.0, "HSE06, relaxed": -2.4}, "range_in_decades": 0.7}, "250 °C": {"prefactor_THz": 2.1, "log10_of_the_rate_per_second": {"r²SCAN": 1.7, "HSE06": 1.9, "DD-PBE0": 1.8, "HISS": 1.4, "HSE06, relaxed": 1.8}, "range_in_decades": 0.5}, "400 °C": {"prefactor_THz": 2.1, "log10_of_the_rate_per_second": {"r²SCAN": 4.1, "HSE06": 4.2, "DD-PBE0": 4.1, "HISS": 3.8, "HSE06, relaxed": 4.1}, "range_in_decades": 0.4}}}], "barriers_of_the_other_hops_that_were_found,_in_r²SCAN_at_the_lower_cutoff_eV": [1.13, 1.61], "notes": ["r²SCAN's search also met a minimum 0.53 eV under the start, with the defect 2.1 Å away and 10 of the atoms moved by over 0.5 Å."]}, {"charge": "0", "start": {"it_is": "a peroxide ion", "bonds": ["O–O at 1.498 Å"], "its_anions": [{"atom": "O", "its_metals_(and_how_many_O_each_has)": "Zn at 2.11 Å (4 O), In at 2.21 Å (6 O)", "Bader_charge_e": -0.69}, {"atom": "O", "its_metals_(and_how_many_O_each_has)": "Ga at 1.90 Å (4 O), In at 2.25 Å (5 O)", "Bader_charge_e": -0.73}]}, "other_charges'_lowest_forms,_with_electrons_at_the_conduction_edge": {"−1": {"away_Å": 1.0, "over_this_start,_with_that_move_but_no_barrier_eV": {"r²SCAN": -0.78, "HSE06": -0.77, "DD-PBE0": -1.28, "HISS": -1.07, "HSE06, relaxed": -0.82}}, "−2": {"away_Å": 4.0, "over_this_start,_with_that_move_but_no_barrier_eV": {"r²SCAN": -1.71, "HSE06": -2.01, "DD-PBE0": -3.02, "HISS": -2.74, "HSE06, relaxed": -2.11}}}, "search": "36 relaxations at neighbouring places, 23 NEBs and 26 saddles, some of which may be the same", "hops": [{"hop": "the O–O bond passes to another pair of O", "saddles_on_the_way": 3, "film's_change": {"furthest_move": "O by 1.23 Å", "move_over_0.5_Å": "10 O, 2 In and 1 Zn", "bonds_broken": "2 In–O and 2 Zn–O", "bonds_made": "3 In–O and 1 Zn–O"}, "saddle": {"its_unstable_mode_moves_most": "O", "bonds": ["O–O at 2.060 Å", "O–O at 1.843 Å"], "its_anions": [{"atom": "O", "its_metals_(and_how_many_O_each_has)": "Ga at 1.81 Å (4 O), In at 2.03 Å (5 O)", "Bader_charge_e": -1.1}, {"atom": "O", "its_metals_(and_how_many_O_each_has)": "Ga at 1.93 Å (5 O), In at 2.15 Å (5 O), In at 2.42 Å (5 O)", "Bader_charge_e": -0.97}, {"atom": "O", "its_metals_(and_how_many_O_each_has)": "Zn at 2.06 Å (4 O), Ga at 2.06 Å (5 O), In at 2.50 Å (6 O)", "Bader_charge_e": -0.69}], "moving_O's_metals": "Zn at 2.06 Å (4 O), Ga at 2.06 Å (5 O), In at 2.50 Å (6 O)", "atoms_within_3.5_Å_of_the_moving_O_xyz": "O 0.00 0.00 0.00; O -0.74 1.34 1.03; Zn -0.39 1.02 -1.74; O 1.39 -1.29 -0.80; Ga -0.18 -0.20 2.04; In -2.26 -1.07 -0.07; O 1.55 -0.85 2.12; O -1.44 -1.53 1.87; O -2.37 0.59 -1.54; O 0.57 2.56 -1.27; Ga 2.34 -1.66 0.70; In 0.40 -1.95 -2.45; O 0.08 -0.05 -3.19; In 0.51 3.07 0.80; O -1.38 -2.57 -1.41; In -2.76 2.10 -0.07; O -3.25 0.54 1.09", "imaginary_wavenumber_cm⁻¹": 301}, "end": {"it_is": "a peroxide ion", "bonds": ["O–O at 1.488 Å"], "its_anions": [{"atom": "O", "its_metals_(and_how_many_O_each_has)": "Ga at 1.90 Å (4 O), In at 2.13 Å (5 O)", "Bader_charge_e": -0.75}, {"atom": "O", "its_metals_(and_how_many_O_each_has)": "Zn at 2.05 Å (4 O), Ga at 2.23 Å (5 O), In at 2.51 Å (6 O)", "Bader_charge_e": -0.69}]}, "end_over_the_start_eV": {"r²SCAN": 0.18, "HSE06": 0.28, "DD-PBE0": 0.29, "HISS": 0.26}, "barrier_eV": {"r²SCAN": 0.94, "HSE06": 1.43, "DD-PBE0": 1.57, "HISS": 1.77, "HSE06, relaxed": 1.43}, "barrier's_range_across_methods": {"eV": 0.83, "percent_of_their_mean": 58}, "zero-point_change_eV": -0.06, "rates": {"100 °C": {"prefactor_THz": 18.0, "log10_of_the_rate_per_second": {"r²SCAN": 0.5, "HSE06": -6.0, "DD-PBE0": -7.9, "HISS": -10.7, "HSE06, relaxed": -6.1}, "range_in_decades": 11.2}, "250 °C": {"prefactor_THz": 13.0, "log10_of_the_rate_per_second": {"r²SCAN": 4.0, "HSE06": -0.6, "DD-PBE0": -2.0, "HISS": -3.9, "HSE06, relaxed": -0.6}, "range_in_decades": 8.0}, "400 °C": {"prefactor_THz": 12.0, "log10_of_the_rate_per_second": {"r²SCAN": 6.0, "HSE06": 2.4, "DD-PBE0": 1.3, "HISS": -0.2, "HSE06, relaxed": 2.4}, "range_in_decades": 6.2}}, "notes": ["At the end, relaxing in HSE06 led to another structure, with a move of 0.6 Å, so that has no value.", "Much of the cell rearranges on the way, so its barrier and prefactor may depend strongly on the cell's size."]}], "barriers_of_the_other_hops_that_were_found,_in_r²SCAN_at_the_lower_cutoff_eV": [1.3, 1.75, 2.0], "notes": ["In r²SCAN, HSE06, DD-PBE0, HISS and relaxed HSE06, another charge's lowest form lies under the top of every hop that was found, so it may sooner change its charge in a film that has free electrons. Doing so in place may take more."]}], "note_on_the_runs": "A run of rough relaxations has up to four, with the time of all and the steps of the longest.", "run_times": ["rough r²SCAN relaxations of a search, in our DFT code, 15 runs (169 atoms): 280 to 1,667 s each on 4 vCPUs (AMD EPYC, Intel Xeon).", "rough r²SCAN bands, with their saddles and descents, in our DFT code, 54 runs (169 atoms): 183 to 7,092 s each on 4 vCPUs (AMD EPYC, Intel Xeon).", "r²SCAN saddle search and single point, in our DFT code, 3 runs (169 atoms): 325 to 798 s each on 8 vCPUs (AMD EPYC, Intel Xeon).", "single points in HSE06, DD-PBE0, HISS, with the search for lower states, in our DFT code, 4 runs (169 atoms): 775 to 1,163 s each on 16 vCPUs (AMD EPYC).", "HSE06 saddle search and single point, in our DFT code, 2 runs (169 atoms): 820 to 828 s each on 16 vCPUs (AMD EPYC, Intel Xeon).", "r²SCAN relaxation and single point, in our DFT code, 3 runs (169 atoms): 229 to 416 s each on 8 vCPUs (AMD EPYC, Intel Xeon).", "HSE06 relaxation and single point, in our DFT code, 2 runs (169 atoms): 428 to 630 s each on 16 vCPUs (AMD EPYC).", "the whole cell's rough r²SCAN force constants, by finite differences, in our DFT code, 5 runs (169 atoms): 12,062 to 23,752 s each on 4 vCPUs (AMD EPYC, Intel Xeon).", "single points in HSE06, DD-PBE0, HISS, with the search for lower states, in our DFT code, 2 runs (169 atoms): 40 to 41 s each on one H100.", "HSE06 saddle search and single point, in our DFT code (169 atoms): 33 s on one H100.", "HSE06 relaxation and single point, in our DFT code (169 atoms): 27 s on one H100."]}